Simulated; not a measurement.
{"property": "local vibrational modes of a defect", "host": "anatase TiO₂", "formula": "TiO2", "defect": "an interstitial H paired with an interstitial H", "symbol": "H_i–H_i", "charge": "+2", "space_group_of_the_host": "I4_1/amd", "series": ["Local modes of an interstitial H paired with another defect, in anatase TiO₂", "Local modes of H_i–H_i in anatase TiO₂, by charge", "Local modes of H_i–H_i(+2) across hosts"], "method": "Every value is calculated by DFT, and not measured, in the plane-wave PAW program VASP 6.6.1, and is in the meta-GGA r²SCAN unless it's under another method's name. The cell has 72 sites, on the lattice of r²SCAN in our DFT code, with one mean-value k-point, a cutoff of 500 eV and the PAW files H_GW, O_GW_new and Ti_sv_GW. Its charge has a uniform background, and its forces no correction for that. Each run began with a rough one in PBEsol, from neutral atoms, whose mismatch in charge can set off a BRMIX warning there. The form and spin that it starts from were the lowest at this charge in HSE06, in a search of many sites, shapes and spins in our DFT code, on an earlier build, in which this charge is stable for some Fermi levels. That leaves out states whose carrier spreads into the host's bands. Such a search misses a lower form in about 4% of cases. r²SCAN relaxed that start, and moved each light atom (H#2 and H#1) by ±0.02 Å along three axes. The other force constants began as the perfect supercell's in r²SCAN, with guessed springs for new bonds. Those that a local mode needs were then calculated, by further moves along it, until at least 95% of it lay along calculated moves. That analysis is by our own code. To compare methods, the screened hybrid HSE06 and the GGAs PBEsol and RPBE were each set to relax the defect in that cell, and to move it there along the highest of those modes, up to three (only the highest of a degenerate set), allowing for a small change in their shape. All keep that one lattice. Each method's own would change its values. There is no dispersion term, spin–orbit coupling, temperature or zero-point expansion of the lattice.", "lab_check": "For modes of H, r²SCAN passed a check against 43 measured lines, mostly stretches, in Si, Ge, III–V and II–VI compounds and oxides. Taking the anharmonic fundamental where one is given, it was 3.3% off on average and 12% at worst, and its changes between defects in one host were 15% off, with the right sign in all 61 that were over 3%. Ten of those stretches have only a harmonic value, which was 5% too high on average. With the same anharmonic shifts, HSE06 was about 4% off (mostly too high), PBEsol 6% (mostly too low) and RPBE 3%. Over both H and heavier atoms, 45 isotope shifts were 4.6% off. Most of the measured lines were read in abstracts, reviews and tables, and no mode in a gap of the host's bands was among them.", "known_error": "In 95 defects in oxides, nitrides and other crystals with wide gaps, a cell of about twice this size changed local modes by 0.5% on average and 2.6% at most, but for one that relaxed otherwise. A 2×2×2 k-mesh changed those of about 120 defects by 0.2% on average and 3% at most. Harder PAW files at 950 eV changed 115 defects' modes by 0.5% on average and 7% at most. Moving every atom changed three defects' by at most 0.2%. A mode near a band's edge can count as local in one cell and not in another, and one can be missed if it's weakly localised, above all in a gap, or if it lies mostly on a displaced neighbour. Under 1,000 cm⁻¹ HSE06's values, which come from its forces, are now and then rough. ", "definitions": "A local mode here lies outside the perfect crystal's phonon bands (over 1% above their top, or in a gap and 2.5% clear of them), and has at least 30% of its kinetic energy on the light atoms and their neighbours. The defect's other atoms may have modes of their own, which are given apart, and only where they were calculated and lie over 2% above the bands. The point group is that of the atoms within about 3 Å of the defect, to 0.05 Å. Modes that it makes degenerate are given as one, at their mean, since the cell's shape and its k-points can split them, and can lower the point group too. Wavenumbers are harmonic unless they're called anharmonic, and are for each element's commonest isotope. Whether a mode shows in infrared absorption or Raman scattering isn't calculated. A light atom's force constants and own wavenumbers are with every other atom held, along its three principal axes, and aren't lines of a spectrum. Its quartiles are those of the wavenumbers among which its kinetic energy along that axis is shared once all atoms move. Inside the host's bands these are rough, since they rest mostly on the perfect crystal's force constants, and are no sharp lines. A small v is a vacancy.", "structure_in_r²SCAN": {"shape": "One H lies between the sites, with 1 O at 0.98 Å. One H lies between the sites, with 1 O at 0.98 Å. Those two atoms are 2.92 Å apart.", "point_group": "C2h", "atoms_Å": {"H#1": "0.000 0.000 0.000", "H#2": "0.022 0.725 -2.825", "O#3": "0.012 0.972 0.096", "O#4": "0.010 -0.247 -2.920", "O#5": "1.984 1.307 -2.207", "O#6": "-1.962 -0.583 -0.618"}, "largest_force_left_eV/Å": 0.003}, "electrons_in_r²SCAN": {"net_spin_μB": 0, "least_gap_within_one_spin_at_the_k_point_eV": 3.11, "energies_of_other_net_spins_above_it_unrelaxed_eV": {"2 μB": 3.09}}, "top_of_the_host's_phonon_bands_in_r²SCAN": "886 cm⁻¹, from the force constants of a perfect cell of 162 sites. Those lack the long-range field of the longest longitudinal optical waves, which may lie higher, or in a gap. Without that field a gap among the optical bands can also close, and a mode in it then isn't listed.", "local_modes": [{"r²SCAN_wavenumber_cm⁻¹": 3574, "degeneracy": 1, "lies": "303% above the host's phonon bands", "motion": "It's shared by H#1 and H#2.", "shares_of_its_kinetic_energy": {"H#1": 0.7, "H#2": 0.25, "O#3": 0.04}, "moves_for_a_longest_of_1": {"H#1": "-0.01 -0.99 -0.10", "H#2": "-0.01 -0.59 -0.06", "O#3": "0.00 0.06 0.01"}, "changes_of_bonds_with_those_moves": {"H#2–O#4": -0.63, "H#1–O#3": 1.06}, "direction_of_H#1's_move": "84° from the c axis", "isotopes_in_r²SCAN": [{"change": "D in place of H at H#2 and H#1", "wavenumber_cm⁻¹": 2599, "shift_cm⁻¹": -974.8, "ratio_of_H's_to_D's": 1.375}, {"change": "¹⁸O in place of ¹⁶O at O#3", "wavenumber_cm⁻¹": 3562, "shift_cm⁻¹": -11.9}], "by_method_cm⁻¹": {"r²SCAN": 3574, "HSE06": 3640, "PBEsol": 3413, "RPBE": 3508, "r²SCAN on a shifted 2×2×2 k-mesh": 3572}, "methods'_range_as_%_of_their_mean": 6.4}, {"r²SCAN_wavenumber_cm⁻¹": 3571, "degeneracy": 1, "lies": "303% above the host's phonon bands", "motion": "It's shared by H#1 and H#2.", "shares_of_its_kinetic_energy": {"H#2": 0.7, "H#1": 0.25, "O#4": 0.04}, "moves_for_a_longest_of_1": {"H#1": "-0.01 -0.59 -0.06", "H#2": "0.01 0.99 0.10", "O#4": "0.00 -0.06 -0.01"}, "changes_of_bonds_with_those_moves": {"H#2–O#4": 1.06, "H#1–O#3": 0.63}, "direction_of_H#2's_move": "84° from the c axis", "isotopes_in_r²SCAN": [{"change": "D in place of H at H#2 and H#1", "wavenumber_cm⁻¹": 2597, "shift_cm⁻¹": -974.3, "ratio_of_H's_to_D's": 1.375}, {"change": "¹⁸O in place of ¹⁶O at O#4", "wavenumber_cm⁻¹": 3561, "shift_cm⁻¹": -10.7}], "by_method_cm⁻¹": {"r²SCAN": 3571, "HSE06": 3637, "PBEsol": 3411, "RPBE": 3505, "r²SCAN on a shifted 2×2×2 k-mesh": 3570}, "methods'_range_as_%_of_their_mean": 6.4}, {"r²SCAN_wavenumber_cm⁻¹": 956, "degeneracy": 1, "lies": "8% above the host's phonon bands", "motion": "It's shared by H#1 and H#2.", "shares_of_its_kinetic_energy": {"H#2": 0.46, "H#1": 0.34, "O#4": 0.04, "O#3": 0.03}, "moves_for_a_longest_of_1": {"H#1": "0.86 -0.01 -0.04", "H#2": "1.00 -0.01 -0.05", "O#3": "-0.06 0.00 0.00", "O#4": "-0.07 0.00 0.00"}, "direction_of_H#2's_move": "87° from the c axis", "isotopes_in_r²SCAN": [{"change": "D in place of H at H#2 and H#1", "no_value": "It then mixes with other modes, or no longer counts as local."}], "by_method_cm⁻¹": {"r²SCAN": 956, "HSE06": 967, "PBEsol": 891, "RPBE": 931, "r²SCAN on a shifted 2×2×2 k-mesh": 958}, "methods'_range_as_%_of_their_mean": 8.2}, {"r²SCAN_wavenumber_cm⁻¹": 930, "degeneracy": 1, "lies": "5% above the host's phonon bands, but so near them that the longest longitudinal optical waves, which the cell lacks, may reach it", "motion": "It's shared by H#1 and H#2.", "shares_of_its_kinetic_energy": {"H#1": 0.5, "H#2": 0.39, "O#3": 0.02}, "moves_for_a_longest_of_1": {"H#1": "-1.00 0.00 0.07", "H#2": "0.88 0.00 -0.06", "O#3": "0.05 0.00 -0.01"}, "direction_of_H#1's_move": "86° from the c axis", "isotopes_in_r²SCAN": [{"change": "D in place of H at H#2 and H#1", "no_value": "It then mixes with other modes, or no longer counts as local."}]}], "light_atoms_in_r²SCAN": [{"atom": "H#2", "neighbours_Å": {"O#4": 0.976}, "nearest_N_O_or_F_that_it_faces": "O#5, at 2.14 Å from it and 2.61 Å from O#4, with an angle of 108° at the H", "principal_axes": [{"axis": "-0.01 -0.99 -0.10", "force_constant_eV/Å²": 44.6, "own_wavenumber_cm⁻¹": 3470, "quartiles_cm⁻¹": [3570, 3570, 3570]}, {"axis": "-1.00 0.01 0.06", "force_constant_eV/Å²": 3.05, "own_wavenumber_cm⁻¹": 907, "quartiles_cm⁻¹": [930, 930, 960]}, {"axis": "0.06 -0.10 0.99", "force_constant_eV/Å²": 2.06, "own_wavenumber_cm⁻¹": 745, "quartiles_cm⁻¹": [730, 760, 820]}], "harmonic_zero_point_energy_saved_by_D_meV": 90}, {"atom": "H#1", "neighbours_Å": {"O#3": 0.976}, "nearest_N_O_or_F_that_it_faces": "O#6, at 2.14 Å from it and 2.61 Å from O#3, with an angle of 108° at the H", "principal_axes": [{"axis": "-0.01 -0.99 -0.10", "force_constant_eV/Å²": 44.7, "own_wavenumber_cm⁻¹": 3472, "quartiles_cm⁻¹": [3570, 3570, 3570]}, {"axis": "-1.00 0.01 0.06", "force_constant_eV/Å²": 3.02, "own_wavenumber_cm⁻¹": 903, "quartiles_cm⁻¹": [930, 930, 960]}, {"axis": "0.06 -0.10 0.99", "force_constant_eV/Å²": 2.06, "own_wavenumber_cm⁻¹": 745, "quartiles_cm⁻¹": [730, 760, 820]}], "harmonic_zero_point_energy_saved_by_D_meV": 90}], "bonds_by_method_Å": {"H#2–O#4": {"r²SCAN": 0.976, "HSE06": 0.973, "PBEsol": 0.991, "RPBE": 0.981, "r²SCAN on a shifted 2×2×2 k-mesh": 0.976}, "H#2···O#5": {"r²SCAN": 2.138, "HSE06": 2.136, "PBEsol": 2.118, "RPBE": 2.162, "r²SCAN on a shifted 2×2×2 k-mesh": 2.147}, "H#1–O#3": {"r²SCAN": 0.976, "HSE06": 0.973, "PBEsol": 0.991, "RPBE": 0.981, "r²SCAN on a shifted 2×2×2 k-mesh": 0.976}, "H#1···O#6": {"r²SCAN": 2.138, "HSE06": 2.135, "PBEsol": 2.118, "RPBE": 2.162, "r²SCAN on a shifted 2×2×2 k-mesh": 2.147}}, "host_crystal": {"primitive_cell_Å": ["-3.7775 0.0000 0.0000", "0.0000 -3.7775 0.0000", "1.8888 1.8888 4.7904"], "supercell_matrices": {"72 sites": [[-1, -1, -2], [-2, 2, 0], [3, 1, 1]]}}, "run_times": ["r²SCAN relaxation, force constants and local modes, in VASP, in the small cell (74 atoms): 2,900 s on 16 vCPUs (AMD EPYC).", "HSE06 relaxation and displacements, in VASP, in the small cell (74 atoms): 2,708 s on 32 vCPUs (AMD EPYC).", "PBEsol relaxation and displacements, in VASP, in the small cell (74 atoms): 523 s on 16 vCPUs (Intel Xeon).", "RPBE relaxation and displacements, in VASP, in the small cell (74 atoms): 684 s on 16 vCPUs (AMD EPYC).", "r²SCAN relaxation and displacements, in VASP, in the small cell, on a 2×2×2 k-mesh (74 atoms): 4,326 s on 16 vCPUs (AMD EPYC).", "r²SCAN single point at another spin, in VASP, in the small cell (74 atoms): 324 s on 16 vCPUs (AMD EPYC)."]}